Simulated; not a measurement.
{"property": "how strain changes a point defect's energies", "host": "zircon-type HfSiO4", "formula": "HfSiO4", "defect": "a vacancy of Si paired with an interstitial H", "symbol": "v_Si–H_i", "method": "Plane-wave PAW DFT, in a supercell of 180 sites with one k-point away from Γ, Gaussian smearing of 0.01 eV and no symmetry, at 0 K and without vibrations, dispersion or spin–orbit coupling. Each charge starts from its own lowest site, structure and spin, which a search of many sites, rebonded shapes and random moves had found in r²SCAN and HSE06, without strain and with an older build. HSE06 relaxed the atoms to 0.005 eV/Å without strain, and to 0.01 at each strain of the series. DD-r²SCAN and r²SCAN each moved the atoms again, without strain. Each method has its own lattice and elastic constants, and its cutoff's middle is 510 eV in HSE06, 570 eV in DD-r²SCAN and 570 eV in r²SCAN. DD-r²SCAN is a dielectric-dependent global hybrid on r²SCAN, whose 26.9% of exact exchange is the inverse of r²SCAN's optical permittivity. Each relaxed cell was searched for lower electronic states. A strained one starts from the unstrained structure and magnetic order, so another form may come lower under strain. Dipoles come from the stress less the perfect supercell's, averaged over the defect's own symmetry. Charged formation energies have Kumagai and Oba's correction, with r²SCAN's static permittivity and its slope in the strain. Their dipoles take the band edge's own slope, in place of the program's estimated offset.", "known_error": "Against measurements, and as a share of their mean size, HSE06 missed the volumes of 12 dopants in Si, Ge, GaAs and diamond by 20% on average, the pressure shifts of 16 levels in Si, Ge, GaAs and InP by 19%, and the traceless dipoles of 6 defects in Si and diamond by 26%, with every clear sign right. Most of those levels' shifts are largely the band's own. No other host was checked, and so no oxide or nitride.", "definitions": "Strain and stress are positive in tension. The conventional cell's a lies along x and its b in the plane of x and y, and tensors are listed as xx, yy, zz, yz, xz and xy. The elastic dipole is minus the formation energy's slope in the strain, with the atoms' chemical potentials fixed. The relaxation volume is that energy's slope in the pressure, where 1 Å³ is 6.24 meV/GPa. It's the crystal's change of volume at a fixed number of sites. An atom's listed neighbours are only its nearest, and may leave out bonds that are over about a tenth longer. So these volumes and the series leave out the new site that a vacancy's atom may take elsewhere, which its formation volume and enthalpy would include. A charged defect's values depend on where its electrons go, and have the Fermi level tied to the valence band's top unless they name the conduction band. Where a strain splits either edge, dipoles and slopes take its mean, while the series takes the highest valence state and the lowest conduction one. Under biaxial strain the crystal is a film on the named plane with a free face, and under uniaxial stress a bar along the named direction with free sides, both by linear elasticity. Slopes are for the printed orientation under each equivalent plane or direction. The series takes at each sign the one that lowers the energy most, as if the defect could turn. The values hold only for the printed form and its copies under the host's symmetry. Any form on an unlike site or along an unlike bond wasn't strained, though it can lie close in energy and have slopes of the other sign.", "notes": ["By the search it can also take the charge 0 and +1, at which it wasn't strained."], "host_crystal": {"space_group": "I4_1/amd", "a_b_c_Å": {"HSE06": [6.591, 6.591, 5.958], "DD-r²SCAN": [6.552, 6.552, 5.937], "r²SCAN": [6.581, 6.581, 5.971]}, "volume_per_atom_Å3": {"HSE06": 10.78, "DD-r²SCAN": 10.62, "r²SCAN": 10.78}, "bulk_modulus_GPa": {"HSE06": 231, "DD-r²SCAN": 248, "r²SCAN": 235}, "elastic_constants_in_HSE06_GPa": {"C11": 438, "C12": 66, "C13": 155, "C33": 507, "C44": 116, "C66": 53}, "band_gap_eV": {"HSE06": 7.24, "DD-r²SCAN": 8.67, "r²SCAN": 5.99}, "gap_under_pressure_meV_per_GPa": {"HSE06": 24.6, "DD-r²SCAN": 24.3, "r²SCAN": 24.8}, "dipole_to_add_per_unit_charge_for_the_conduction_band_in_HSE06_eV": [5.8, 5.8, 5.3, 0.0, 0.0, 0.0]}, "states": [{"charge": -3, "net_spin_μB": 0, "structure_in_HSE06": {"point_group_within_0.1_Å": "m", "in_words": "One H has 1 O at 0.98 Å, and lies 0.81 Å from a site of Si, which in the perfect crystal has 4 neighbours at a mean 1.62 Å. The host's other largest moves are Hf by 0.31 Å.", "nearest_atoms_Å": ["H 0.00 0.00 0.00", "O 0.00 -0.50 0.84", "Hf 0.00 0.75 -2.96"]}, "Bader_charges_and_volumes_in_HSE06": "H +0.67 e and 1.4 Å³; the perfect host's Hf +2.85 e and 9.4 Å³; the perfect host's O -1.54 e and 13.1 Å³; the perfect host's Si +3.30 e and 2.8 Å³", "elastic_dipole_eV": {"HSE06": [11.4, 13.4, 20.2, 2.6, 0.0, 0.0], "DD-r²SCAN": [11.1, 13.3, 19.7, 2.7, 0.0, 0.0], "r²SCAN": [10.6, 12.7, 18.8, 2.6, 0.0, 0.0]}, "relaxation_volume_Å3": {"HSE06": 9.8, "DD-r²SCAN": 9.0, "r²SCAN": 9.1}, "relaxation_volume_with_the_Fermi_level_at_the_conduction_band_Å3": {"HSE06": -2.1, "DD-r²SCAN": -2.7, "r²SCAN": -2.9}, "slopes_of_the_formation_energy": {"meV_per_%_of_biaxial_strain": {"(0 0 1)": {"HSE06": -125, "DD-r²SCAN": -123, "r²SCAN": -116}}, "meV_per_%_of_strain_under_uniaxial_stress": {"[1 0 0]": {"HSE06": -49, "DD-r²SCAN": -47, "r²SCAN": -45}, "[0 1 0]": {"HSE06": -69, "DD-r²SCAN": -70, "r²SCAN": -66}}}}], "agreement_of_the_methods": "Each of the defect's volumes and slopes has 3 methods. Of the 5 that aren't close to zero, they agree on every sign, and their range is a median 8% of the largest size.", "series_in_HSE06": {"hydrostatic_pressure": {"volume_change_%": [-1.5, 0.0, 1.5], "pressure_GPa": [3.61, 0.0, -3.33], "band_gap_eV": [7.323, 7.238, 7.152], "charge_-3": {"change_in_formation_energy_meV": [194, 0, -226], "mean_distance_from_H_to_its_1_nearest_O_Å": [0.978, 0.977, 0.975]}}, "biaxial_strain_on_(0 0 1)": {"strain_%": [-2.0, -1.0, 0.0, 1.0, 2.0], "stress_GPa": [-9.11, -4.33, 0.0, 3.88, 7.31], "volume_change_per_unit_strain": 1.39, "band_gap_eV": [7.374, 7.32, 7.238, 7.15, 7.062], "rise_of_the_valence_top_beyond_its_mean_slope_meV": [-2, 1, 0, 5, 11], "charge_-3": {"change_in_formation_energy_meV": [206, 110, 0, -154, -338], "mean_distance_from_H_to_its_1_nearest_O_Å": [0.979, 0.978, 0.977, 0.976, 0.976]}}, "uniaxial_stress_along_[1 0 0]_unless_another_is_named": {"strain_%": [-1.0, 0.0, 1.0], "stress_GPa": [-4.05, 0.0, 3.74], "volume_change_per_unit_strain": 0.66, "band_gap_eV": [7.277, 7.238, 7.197], "charge_-3": {"direction": ["[1 0 0]", null, "[0 1 0]"], "change_in_formation_energy_meV": [42, 0, -81], "mean_distance_from_H_to_its_1_nearest_O_Å": [0.977, 0.977, 0.977]}}}, "run_times": ["HSE06 relaxation and search for lower states of the perfect supercell, in the DFT code (180 atoms): 38 s on one H200.", "HSE06 relaxation and search for lower states, in the DFT code (180 atoms): 42 s on one H200.", "HSE06 relaxations and searches for lower states under strain of the perfect supercell, in the DFT code, 4 runs (180 atoms): 69 to 143 s each on one H200.", "HSE06 relaxations and searches for lower states under strain, in the DFT code (180 atoms): 273 s on one H200.", "DD-r²SCAN relaxation and search for lower states of the perfect supercell, in the DFT code (180 atoms): 55 s on one H200.", "DD-r²SCAN relaxation and search for lower states, in the DFT code (180 atoms): 57 s on one H200.", "r²SCAN relaxation and search for lower states of the perfect supercell, in the DFT code (180 atoms): 201 s on 16 vCPUs (AMD EPYC).", "r²SCAN relaxation and search for lower states, in the DFT code (180 atoms): 220 s on 16 vCPUs (Intel Xeon)."]}